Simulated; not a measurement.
{"property": "nucleation of a metal on a surface: a small cluster, flat against heaped", "metal": "Pt", "atoms": 2, "substrate": "bare TiC(100)", "series": ["Pt clusters on bare TiC(100), by the number of atoms", "Clusters of 2 atoms on bare TiC(100), by the metal", "Clusters of 2 Pt atoms, by the substrate"], "slab": "The slab was cut from the bulk crystal, with 4 atomic layers. The lowest 2 are held at the bulk's places. Its cell has 104 atoms. ", "method": "Plane-wave PAW DFT, with a dipole correction, a 3×3 k-mesh and 0.15 eV of Gaussian smearing, from which the energies are extrapolated to none. r²SCAN+rVV10 (cutoff 570 eV) chose the structures. RPBE (420 eV) and PBEsol (420 eV) relaxed those again wherever they give a value, with no wider search. All are on r²SCAN+rVV10's lattice. In the DFT code each final energy had a search for lower electronic states with collinear spins, which doesn't try every magnetic order. There is no spin–orbit, zero-point or thermal term, and no vibrations were calculated. The free atom is in each method's lowest state, which needn't be the real atom's.", "search": "The learned potentials PET-MAD-S v1.6.0 and PET-OMat-S v1.0.0 (with D3) and a third one relaxed 350 random, grown and altered starts, and any that split or came within 4.3 Å of its periodic image was dropped. r²SCAN+rVV10 at 450 eV on a 2×2 k-mesh shifted off Γ began to relax 12 of their low structures, and went on with 3, of which 3 had the full settings. A potential also chose some of the relaxations' steps, but every structure here ends on DFT's own forces (at most 0.06 eV/Å, or 0.08 in the other relaxed methods).", "definitions": "A cluster is heaped if an atom sits on top of others, or stands over 1.2 Å above one and clearly further from the slab, so an upright one counts. Any other is called flat, and can be tilted, puckered or even three-dimensional. Either may be a saddle. One under which a bond of the slab has parted counts apart, as reacted. Reactions, alloying and defects weren't searched for. But for their difference, the energies are of the lower of flat and heaped, and a positive binding is a gain.", "known_errors": "This method missed our own marks against measurements. In r²SCAN+rVV10, dimers' binding on metals had a median error of 47% (0.09 eV; always guessing the measured median gives 34%), too strong in 6 of 14, with the right sign in 10 of 11 changes over 0.1 eV. Lone atoms' binding, nearly all on metals, had a median error of 26% (0.53 eV; always guessing the measured median gives 15%), too strong in 21 of 26, with the right sign in 48 of 62 changes over 0.1 eV. Whether the flat cluster of six is the lower gave the observed wetting in 50 of 59 pairs, and wrongly said 'wets' in 9 and 'does not wet' in 0, while guessing that metals alone are wetted gets 50. No nitride, silica or passivated face was among these. A search of twice the effort from another seed, on 25 random pairs of this sort, ended over 0.1 eV lower for 8 of 129 structures and as much higher for 1 (by at most 1.2 eV, or 11% of that one's binding against free atoms). It found 6 forms that the first hadn't, and missed 3. With a denser mesh (and a metal one layer thicker) or a wider sheet, the binding per atom of 12 clusters of four against free atoms moved by at most 0.09 eV (2%). Heaped less flat moved by at most 0.11 eV (10% of its mean size), but for one case whose new search missed the lowest heap, by 2.0 eV.", "doubts": ["Some of these results are doubtful; see the notes after them."], "energies_eV": {"heaped less flat, for the whole cluster (positive if flat is lower)": {"r²SCAN+rVV10": 2.48, "RPBE": 1.79, "PBEsol": 2.49}, "binding per atom, against lone adatoms": {"r²SCAN+rVV10": 0.28, "RPBE": 0.22, "PBEsol": 0.33}, "binding of the last atom, against a lone adatom": {"r²SCAN+rVV10": 0.56, "RPBE": 0.43, "PBEsol": 0.65}, "energy per atom over the bulk metal": {"r²SCAN+rVV10": 0.98, "RPBE": 0.68, "PBEsol": 0.95}, "binding per atom, against free atoms": {"r²SCAN+rVV10": 5.13, "RPBE": 4.15, "PBEsol": 5.46}}, "agreement_on_the_sign": {"heaped less flat, for the whole cluster (positive if flat is lower)": "all 3 methods agree", "binding per atom, against lone adatoms": "all 3 methods agree"}, "structures_in_r²SCAN+rVV10": {"surface_cell_ang": [[11.02, 0.0], [0.0, 11.02]], "flat": {"shape": "a line", "raised_atoms": 0, "distances_between_neighbours_ang": [2.7], "each_atom's_nearest_in_the_slab_ang": ["C 1.92", "C 1.92"], "heights_over_the_clean_slab's_highest_atom_but_H_ang": [1.83, 1.83], "largest_move_of_a_slab_atom_but_H_ang": 0.09, "bader_charge_e": -0.74, "atoms'_Hirshfeld_moments_muB": [0.0, 0.0], "moment_of_the_cell_muB": 0.0, "work_function_eV": 4.23, "binding_within_the_cluster_lifted_off_and_frozen_eV": 2.69, "binding_of_that_frozen_cluster_to_the_slab_eV": 7.56, "distance_to_its_periodic_image_ang": 8.9, "atoms_from_its_middle_ang": ["Pt -0.74 -1.13 0.00", "Pt 0.74 1.13 0.00"], "nearest_slab_atoms_ang": ["C 0.87 1.30 -1.90", "C -0.87 -1.30 -1.90", "Ti 1.34 -0.89 -1.90", "Ti -1.34 0.89 -1.90", "Ti 0.42 3.44 -1.92", "Ti -0.42 -3.44 -1.92", "Ti 3.01 1.71 -1.92", "Ti -3.01 -1.72 -1.92"]}, "heaped": {"shape": "a line", "raised_atoms": 1, "distances_between_neighbours_ang": [2.35], "each_atom's_nearest_in_the_slab_ang": ["C 4.28", "C 1.93"], "heights_over_the_clean_slab's_highest_atom_but_H_ang": [4.15, 1.82], "largest_move_of_a_slab_atom_but_H_ang": 0.1, "bader_charge_e": -0.57, "atoms'_Hirshfeld_moments_muB": [0.9, 0.2], "moment_of_the_cell_muB": 1.2, "work_function_eV": 5.17, "binding_within_the_cluster_lifted_off_and_frozen_eV": 3.66, "binding_of_that_frozen_cluster_to_the_slab_eV": 4.11, "distance_to_its_periodic_image_ang": 10.9, "atoms_from_its_middle_ang": ["Pt -0.07 -0.16 1.16", "Pt 0.07 0.16 -1.16"], "nearest_slab_atoms_ang": ["C 0.13 0.31 -3.09", "Ti 0.56 -1.86 -3.06", "Ti -2.03 -0.14 -3.06", "Ti 2.28 0.73 -3.07", "Ti -0.31 2.45 -3.07"]}}, "lone_adatom": {"binding_against_the_free_atom_eV": {"r²SCAN+rVV10": 4.85, "RPBE": 3.93, "PBEsol": 5.13}, "in_r²SCAN+rVV10": {"each_atom's_nearest_in_the_slab_ang": ["C 1.91"], "heights_over_the_clean_slab's_highest_atom_but_H_ang": [1.81], "largest_move_of_a_slab_atom_but_H_ang": 0.09, "bader_charge_e": -0.41, "atoms'_Hirshfeld_moments_muB": [0.0], "moment_of_the_cell_muB": 0.0, "work_function_eV": 4.26}}, "free_atom's_unpaired_electrons": {"r²SCAN+rVV10": 2.0, "RPBE": 2.0, "PBEsol": 2.0}, "bulk_metal_cohesive_energy_eV": {"r²SCAN+rVV10": 6.11, "RPBE": 4.83, "PBEsol": 6.41}, "clean_slab_in_r²SCAN+rVV10": {"work_function_eV": 4.5}, "notes_on_the_results": {"doubts": ["The program questioned the state or energy of the free atom in PBEsol (fractionally_occupied_shell)."]}, "run_times": ["relaxations with a learned potential, and not DFT, 6 runs (105 to 106 atoms): 1 to 8 s each on one shared H100.", "search for a cluster's structures on the learned potential PET-MAD-S v1.6.0, 2 runs (105 to 106 atoms): 109 to 439 s each on 8 vCPUs (Intel Xeon).", "search for a cluster's structures on the learned potential PET-OMat-S v1.0.0, 2 runs (105 to 106 atoms): 170 to 325 s each on 8 vCPUs (AMD EPYC, Intel Xeon).", "r²SCAN+rVV10 points of a first look at a cluster, in the DFT code, 7 runs (105 to 106 atoms): 66 to 360 s each on 8 vCPUs (AMD EPYC, AMD EPYC 9755, Intel Xeon).", "r²SCAN+rVV10 points of a first look at a cluster (first steps chosen on PET-MAD-S v1.6.0, corrected to them), in the DFT code, 6 runs (105 to 106 atoms): 110 to 367 s each on 8 vCPUs (AMD EPYC, AMD EPYC 9755, Intel Xeon).", "r²SCAN+rVV10 points of a first look at a cluster (first steps chosen on PET-OMat-S v1.0.0, corrected to them), in the DFT code, 4 runs (105 to 106 atoms): 95 to 129 s each on 8 vCPUs (AMD EPYC, AMD EPYC 9755).", "r²SCAN+rVV10 points that relax a cluster, with the search for lower states (first steps chosen on PET-MAD-S v1.6.0, corrected to them), in the DFT code, 2 runs (106 atoms): 478 to 1,977 s each on 32 vCPUs (AMD EPYC).", "r²SCAN+rVV10 points that relax a cluster, with the search for lower states, in the DFT code, 2 runs (105 to 106 atoms): 434 to 2,629 s each on 32 vCPUs (AMD EPYC, Intel Xeon).", "RPBE points that relax a cluster, with the search for lower states (first steps chosen on PET-MAD-S v1.6.0, corrected to them), in the DFT code, 2 runs (106 atoms): 371 to 768 s each on 32 vCPUs (Intel Xeon).", "PBEsol points that relax a cluster, with the search for lower states (first steps chosen on PET-MAD-S v1.6.0, corrected to them), in the DFT code, 2 runs (106 atoms): 212 to 300 s each on 32 vCPUs (AMD EPYC).", "r²SCAN+rVV10 single points of a cluster lifted off its slab, with the search for lower states, in the DFT code, 2 runs (2 atoms): 138 to 324 s each on 8 vCPUs (Intel Xeon).", "r²SCAN+rVV10 relaxation of a clean slab (104 atoms): 403 s on 16 vCPUs (AMD EPYC).", "test of whether clusters break a slab's bonds, on the learned potential PET-MAD-S v1.6.0 (108 atoms): 104 s on 4 vCPUs (Intel Xeon).", "test of whether clusters break a slab's bonds, on the learned potential PET-OMat-S v1.0.0 (108 atoms): 78 s on 4 vCPUs (Intel Xeon).", "drawing of a cluster's random starts, 14 runs (105 to 110 atoms): 3 to 4 s each on 4 vCPUs (AMD EPYC, Intel Xeon).", "RPBE relaxation of a clean slab, 2 runs (104 atoms): 24 to 392 s each on 16 vCPUs (AMD EPYC).", "RPBE points that relax a cluster, with the search for lower states, in the DFT code (105 atoms): 264 s on 32 vCPUs (Intel Xeon).", "PBEsol relaxation of a clean slab, 2 runs (104 atoms): 23 to 453 s each on 16 vCPUs (AMD EPYC).", "PBEsol points that relax a cluster, with the search for lower states, in the DFT code (105 atoms): 226 s on 32 vCPUs (AMD EPYC).", "r²SCAN+rVV10 single point of a clean slab, with the search for lower states, in the DFT code (104 atoms): 2,393 s on 16 vCPUs (Intel Xeon).", "r²SCAN+rVV10 states of a free atom in the DFT code (1 atoms): 323 s on 8 vCPUs (AMD EPYC).", "r²SCAN+rVV10 relaxation of a bulk metal in the DFT code (1 atoms): 10 s on 8 vCPUs (AMD EPYC).", "RPBE single point of a clean slab, with the search for lower states, in the DFT code (104 atoms): 231 s on 16 vCPUs (AMD EPYC).", "RPBE states of a free atom in the DFT code (1 atoms): 24 s on 8 vCPUs (AMD EPYC).", "RPBE relaxation of a bulk metal in the DFT code (1 atoms): 8 s on 8 vCPUs (AMD EPYC).", "PBEsol single point of a clean slab, with the search for lower states, in the DFT code (104 atoms): 243 s on 16 vCPUs (AMD EPYC).", "PBEsol states of a free atom in the DFT code (1 atoms): 16 s on 8 vCPUs (AMD EPYC).", "PBEsol relaxation of a bulk metal in the DFT code (1 atoms): 7 s on 8 vCPUs (AMD EPYC)."]}